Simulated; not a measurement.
{"subject": "Diffusion of the O vacancy, at charge 0, along the Σ3 (112)[1-10] symmetric tilt boundary of MgO (rock salt)", "series": ["Vacancies, alone or with a guest, diffusing along the Σ3 (112)[1-10] symmetric tilt boundary of MgO (rock salt), in which the moving element or its charge changes", "Diffusion of the O vacancy, at charge 0, along grain boundaries of MgO (rock salt), in which the boundary changes"], "method": "Plane-wave PAW r²SCAN, at a cutoff of 540 eV, with no spin–orbit coupling, zero-point energy, tunnelling or entropy. The periodic cell has 280 sites and one defect, 9.4 Å from its images. Its size is fixed, as are the atoms at its second boundary, 14.5 Å away on one side and 16.9 Å on the other side. The perfect crystal's cell has 128 sites, and meshes that are about as dense. A learned potential proposed the defect's forms and the hops between them, some of several atoms at once, within about 4.5 Å of the boundary. An optimiser of ours then relaxed on r²SCAN's forces the forms that might be lowest, and the forms and saddles of the lowest routes, aiming at 0.03 eV/Å, on 2 k-points and with a Gaussian smearing of 0.01 eV. Those runs had no spin. Hops in which atoms pass from site to site in a ring round the cell were left out. Each relaxed hop was traced from end to end, in steps that move no atom by more than about 0.7 Å, so a short one may have no points but its ends and its top. No frequencies were calculated. Each energy is a single point on 2 k-points, with a search for lower electronic states, extrapolated from a smearing of 0.01 eV. In the hybrids that search is the program's lighter one. The other methods are such single points on r²SCAN's deciding structures, on 2 k-points, scaled to their own volume of MgO: HSE06 (510 eV, lengths × 0.9995), DD-PBE0 (510 eV, lengths × 0.9958) and PBEsol (510 eV, lengths × 1.0027). Lengths, charges and moments are r²SCAN's. DD-PBE0 is a dielectric-dependent hybrid, whose share of exact exchange, 0.333, is one over r²SCAN's electronic permittivity of the host. Levels are means over the k-points, counted from the perfect crystal's valence edge. One with little share near the defect is the host's. A route is a chain of hops that carries the defect on without end, at least partly along the named direction, and its migration barrier is its highest point over that defect's lowest form. Of the host's atoms only O was sent from site to site, so forms and routes with antisites weren't sought, though any that turned up count. They could raise or lower the barrier. The clean boundary has the crystal's composition, and a strongly bound defect may mean that a real one doesn't. Each migration barrier counts from the lowest state in its own cell, so where the boundary binds the mover it can have a higher one than the crystal and still carry more.", "known_errors": "In random cases with a gap, a second search, twice as hard and on another potential, changed the easiest direction's value by 0.14 eV on average (10% of the mean value), and by over 0.1 eV in 2 of 12, and the other direction's by 0.05 eV on average (3% of the mean value), and by over 0.1 eV in 1 of 10. In tests, mostly of metals' grain boundaries, a new search in a cell of about twice the area changed the easiest direction's value by 0.15 eV on average (8% of the mean value), and by over 0.1 eV in 7 of 12, and the other direction's by 0.13 eV on average (6% of the mean value), and by over 0.1 eV in 3 of 11. One ordered boundary or interface at 0 K isn't a real one, which is more disordered and has many routes.", "lab_check": "This sort missed its lab check, of migration barriers in oxides. The mean error of r²SCAN was 2.69 eV for 6 measured activation energies, none in HfO₂ (75% of their size, with all of ours too low). Differences between movers in one oxide were off by 2.33 eV, or 166% of their measured size. A measured one can include the cost of forming the defect, which a migration barrier doesn't.", "clean_boundary": {"method": "r²SCAN", "crystal": "rock salt", "sigma": 3, "disorientation_deg": 60.0, "energy_J_m2": 2.216, "excess_volume_A": 0.71, "roomiest_hole_radius_A": 2.08, "roomiest_hole_radius_in_the_bulk_A": 1.82, "repeat_in_coincidence_cells": 1, "found_by": "A search of 457 trials on interatomic potentials, ranked by the learned PET-MAD, varied the grains' slide, the boundary's number of atoms and its repeat, at the crystal's composition. r²SCAN relaxed the lowest candidates, and this is the lowest of those that ended soundly, or the simplest that ties with it. Another form lies within 3% of its energy."}, "gap_of_the_perfect_crystal_eV": {"r²SCAN": 5.69, "HSE06": 6.56, "DD-PBE0": 8.27, "PBEsol": 4.62}, "doubts": ["Some of these results are doubtful; see the notes after them."], "in_the_perfect_crystal": [{"defect": "the O vacancy", "searched": {"PET-MAD": {"starts": 5, "forms": 1, "paths": 3}, "r²SCAN": {"forms": 1, "paths": 1}}, "forms": [{"form": "A", "emptiest_O_site_before_it_was_emptied": {"neighbours_A": {"Mg": [2.1, 2.1, 2.1, 2.1, 2.1, 2.1]}, "next_atom_beyond_those_A": 2.97, "Voronoi_volume_A3": 9.3}, "nearest_atom_to_that_site_now_A": 2.12, "levels": {"r²SCAN": {"highest_filled": {"eV": 2.83, "share_near_the_defect": 0.94}, "lowest_empty": {"eV": 6.42, "share_near_the_defect": 0.19}}, "HSE06": {"highest_filled": {"eV": 3.23, "share_near_the_defect": 0.94}, "lowest_empty": {"eV": 7.31, "share_near_the_defect": 0.18}}}, "over_the_lowest_form_eV": {"r²SCAN": 0.0}}], "main_hops": [{"hop": 1, "between_forms": ["A", "A"], "atoms_that_move_A": [["O", 2.99]], "O_at_the_top": {"neighbours_A": {"Mg": [1.8, 1.8]}, "next_atom_beyond_those_A": 2.45, "Voronoi_volume_A3": 10.7, "Bader_charge_e": -1.86, "moment_muB": -0.0}, "levels": {"r²SCAN": {"highest_filled": {"eV": 3.78, "share_near_the_defect": 0.94}, "lowest_empty": {"eV": 5.75, "share_near_the_defect": 0.84}}, "HSE06": {"highest_filled": {"eV": 4.3, "share_near_the_defect": 0.94}, "lowest_empty": {"eV": 6.52, "share_near_the_defect": 0.86}}}, "top_over_its_two_ends_eV": {"r²SCAN": [4.68, 4.68]}, "top_over_the_lowest_form_eV": {"r²SCAN": 4.68}}], "lowest_route_in_any_direction": {"hops_in_a_repeat": 1, "repeat_A": 2.97, "highest_hop": 1, "migration_barrier_eV": {"r²SCAN": 4.68, "HSE06": 4.75, "DD-PBE0": 4.95, "PBEsol": 4.25}}}], "at_the_boundary": [{"defect": "the O vacancy", "searched": {"PET-MAD": {"starts": 42, "forms": 10, "paths": 131}, "r²SCAN": {"forms": 8, "paths": 6, "further_tops_looked_at": 2}}, "forms": [{"form": "A", "emptiest_O_site_before_it_was_emptied": {"height_A": 0.75, "neighbours_A": {"Mg": [2.07, 2.07, 2.11, 2.11, 2.14]}, "next_atom_beyond_those_A": 2.7, "Voronoi_volume_A3": 11.7}, "nearest_atom_to_that_site_now_A": 2.11, "levels": {"r²SCAN": {"highest_filled": {"eV": 2.77, "share_near_the_defect": 0.84}, "lowest_empty": {"eV": 4.77, "share_near_the_defect": 0.2}}, "HSE06": {"highest_filled": {"eV": 3.22, "share_near_the_defect": 0.85}, "lowest_empty": {"eV": 5.65, "share_near_the_defect": 0.21}}}, "over_the_lowest_form_eV": {"r²SCAN": 0.0}}, {"form": "B", "emptiest_O_site_before_it_was_emptied": {"height_A": 0.71, "neighbours_A": {"Mg": [2.07, 2.07, 2.11, 2.11, 2.14]}, "next_atom_beyond_those_A": 2.7, "Voronoi_volume_A3": 11.7}, "nearest_atom_to_that_site_now_A": 2.11, "levels": {"r²SCAN": {"highest_filled": {"eV": 2.79, "share_near_the_defect": 0.84}, "lowest_empty": {"eV": 4.8, "share_near_the_defect": 0.21}}, "HSE06": {"highest_filled": {"eV": 3.24, "share_near_the_defect": 0.85}, "lowest_empty": {"eV": 5.68, "share_near_the_defect": 0.21}}}, "over_the_lowest_form_eV": {"r²SCAN": 0.0}}, {"form": "C", "emptiest_O_site_before_it_was_emptied": {"height_A": 2.4, "neighbours_A": {"Mg": [2.06, 2.06, 2.13, 2.16, 2.16, 2.24]}, "next_atom_beyond_those_A": 2.83, "Voronoi_volume_A3": 9.8}, "nearest_atom_to_that_site_now_A": 2.08, "levels": {"r²SCAN": {"highest_filled": {"eV": 2.45, "share_near_the_defect": 0.9}, "lowest_empty": {"eV": 4.92, "share_near_the_defect": 0.11}}}, "over_the_lowest_form_eV": {"r²SCAN": 0.32}}, {"form": "D", "emptiest_O_site_before_it_was_emptied": {"height_A": 1.73, "neighbours_A": {"Mg": [1.99, 2.03, 2.03, 2.05, 2.05]}, "next_atom_beyond_those_A": 2.7, "Voronoi_volume_A3": 10.3}, "nearest_atom_to_that_site_now_A": 1.98, "levels": {"r²SCAN": {"highest_filled": {"eV": 3.14, "share_near_the_defect": 0.89}, "lowest_empty": {"eV": 4.93, "share_near_the_defect": 0.11}}}, "over_the_lowest_form_eV": {"r²SCAN": 0.4}}, {"form": "E", "emptiest_O_site_before_it_was_emptied": {"height_A": 1.77, "neighbours_A": {"Mg": [1.99, 2.03, 2.03, 2.05, 2.05]}, "next_atom_beyond_those_A": 2.7, "Voronoi_volume_A3": 10.3}, "nearest_atom_to_that_site_now_A": 1.98, "levels": {"r²SCAN": {"highest_filled": {"eV": 3.12, "share_near_the_defect": 0.89}, "lowest_empty": {"eV": 4.92, "share_near_the_defect": 0.11}}}, "over_the_lowest_form_eV": {"r²SCAN": 0.4}}, {"form": "F", "emptiest_O_site_before_it_was_emptied": {"height_A": 3.35, "neighbours_A": {"Mg": [1.99, 2.09, 2.09, 2.1, 2.16, 2.16]}, "next_atom_beyond_those_A": 2.93, "Voronoi_volume_A3": 9.2}, "nearest_atom_to_that_site_now_A": 1.93, "levels": {"r²SCAN": {"highest_filled": {"eV": 2.67, "share_near_the_defect": 0.93}, "lowest_empty": {"eV": 4.94, "share_near_the_defect": 0.02}}}, "over_the_lowest_form_eV": {"r²SCAN": 0.71}}], "main_hops": [{"hop": 1, "between_forms": ["A", "D"], "atoms_that_move_A": [["O", 2.68]], "O_at_the_top": {"height_A": 0.25, "neighbours_A": {"Mg": [2.05, 2.05]}, "next_atom_beyond_those_A": 2.36, "Voronoi_volume_A3": 12.9}, "levels": {"r²SCAN": {"highest_filled": {"eV": 3.69, "share_near_the_defect": 0.77}, "lowest_empty": {"eV": 4.91, "share_near_the_defect": 0.35}}}, "top_over_its_two_ends_eV": {"r²SCAN": [2.27, 1.87]}, "top_over_the_lowest_form_eV": {"r²SCAN": 2.27}}, {"hop": 2, "between_forms": ["B", "E"], "atoms_that_move_A": [["O", 2.68]], "O_at_the_top": {"height_A": 0.29, "neighbours_A": {"Mg": [2.05, 2.05]}, "next_atom_beyond_those_A": 2.36, "Voronoi_volume_A3": 12.8}, "levels": {"r²SCAN": {"highest_filled": {"eV": 3.6, "share_near_the_defect": 0.74}, "lowest_empty": {"eV": 4.82, "share_near_the_defect": 0.34}}}, "top_over_its_two_ends_eV": {"r²SCAN": [2.27, 1.87]}, "top_over_the_lowest_form_eV": {"r²SCAN": 2.27}}, {"hop": 3, "between_forms": ["B", "D"], "atoms_that_move_A": [["O", 3.18]], "O_at_the_top": {"height_A": 0.44, "neighbours_A": {"Mg": [2.02, 2.05, 2.1, 2.37]}, "next_atom_beyond_those_A": 2.7, "Voronoi_volume_A3": 13.0, "Bader_charge_e": -1.76}, "levels": {"r²SCAN": {"highest_filled": {"eV": 3.48, "share_near_the_defect": 0.81}, "lowest_empty": {"eV": 4.55, "share_near_the_defect": 0.86}}, "HSE06": {"highest_filled": {"eV": 4.0, "share_near_the_defect": 0.82}, "lowest_empty": {"eV": 5.39, "share_near_the_defect": 0.86}}}, "top_over_its_two_ends_eV": {"r²SCAN": [2.78, 2.38]}, "top_over_the_lowest_form_eV": {"r²SCAN": 2.78}}, {"hop": 4, "between_forms": ["A", "E"], "atoms_that_move_A": [["O", 3.18]], "O_at_the_top": {"height_A": 0.49, "neighbours_A": {"Mg": [2.02, 2.05, 2.11, 2.38]}, "next_atom_beyond_those_A": 2.71, "Voronoi_volume_A3": 13.0, "Bader_charge_e": -1.76}, "levels": {"r²SCAN": {"highest_filled": {"eV": 3.41, "share_near_the_defect": 0.81}, "lowest_empty": {"eV": 4.47, "share_near_the_defect": 0.85}}, "HSE06": {"highest_filled": {"eV": 3.92, "share_near_the_defect": 0.81}, "lowest_empty": {"eV": 5.29, "share_near_the_defect": 0.86}}}, "top_over_its_two_ends_eV": {"r²SCAN": [2.78, 2.38]}, "top_over_the_lowest_form_eV": {"r²SCAN": 2.78}}], "lowest_route_along_[1-10]": {"hops_in_a_repeat": 4, "repeat_A": {"[1-10]": 2.97, "[11-1]": 7.28}, "highest_hop": 4, "migration_barrier_eV": {"r²SCAN": 2.78, "HSE06": 2.79, "DD-PBE0": 2.93, "PBEsol": 2.4}}, "lowest_route_along_[11-1]": {"hops_in_a_repeat": 4, "repeat_A": {"[1-10]": 2.97, "[11-1]": 7.28}, "highest_hop": 4, "migration_barrier_eV": {"r²SCAN": 2.78, "HSE06": 2.79, "DD-PBE0": 2.93, "PBEsol": 2.4}}}], "result": {"in the perfect crystal": {"migration_barrier_eV": {"r²SCAN": 4.68, "HSE06": 4.75, "DD-PBE0": 4.95, "PBEsol": 4.25}}, "along [1-10]": {"migration_barrier_eV": {"r²SCAN": 2.78, "HSE06": 2.79, "DD-PBE0": 2.93, "PBEsol": 2.4}}, "along [11-1]": {"migration_barrier_eV": {"r²SCAN": 2.78, "HSE06": 2.79, "DD-PBE0": 2.93, "PBEsol": 2.4}}, "segregation_energy_eV_negative_if_bound": {"r²SCAN": -0.81, "HSE06": -0.77, "DD-PBE0": -0.77, "PBEsol": -0.78}, "easiest_top_over_the_lowest_state_in_the_perfect_crystal_eV": {"r²SCAN": 1.98, "HSE06": 2.02, "DD-PBE0": 2.16, "PBEsol": 1.62}, "easiest_direction_less_the_perfect_crystal_eV": {"r²SCAN": -1.89, "HSE06": -1.96, "DD-PBE0": -2.01, "PBEsol": -1.85}, "agreement": "The methods agree on the sign. In r²SCAN, HSE06, DD-PBE0 and PBEsol the migration barrier is lower along the boundary. They span 0.16 eV, or 8% of the largest.", "with_the_segregation_energy_counted": {"about": "That difference plus the segregation energy is the change in the activation energy of the flux that this defect carries, while it's dilute and in equilibrium with the perfect crystal. A strongly bound one soon fills its sites, and then gains less. Another defect may carry more.", "easiest_direction_less_the_perfect_crystal_eV": {"r²SCAN": -2.7, "HSE06": -2.73, "DD-PBE0": -2.79, "PBEsol": -2.63}, "agreement": "The methods agree on the sign. In r²SCAN, HSE06, DD-PBE0 and PBEsol that flux has a lower activation energy along the boundary. They span 0.16 eV, or 6% of the largest."}, "log10_rates": {"about": "The common logarithm of (kT/h) exp(−E/kT), per second, with that migration barrier as E. The prefactor is assumed, and entropies and correlation are left out, so it may be off by a few powers of ten. It's for a defect that is already there.", "at_400_C": {"easiest direction": {"r²SCAN": -7.7, "HSE06": -7.7, "DD-PBE0": -8.8, "PBEsol": -4.8, "spread": 4.0}, "perfect crystal": {"r²SCAN": -21.9, "HSE06": -22.4, "DD-PBE0": -23.9, "PBEsol": -18.7, "spread": 5.2}}, "at_1000_C": {"easiest direction": {"r²SCAN": 2.4, "HSE06": 2.4, "DD-PBE0": 1.8, "PBEsol": 3.9, "spread": 2.1}, "perfect crystal": {"r²SCAN": -5.1, "HSE06": -5.4, "DD-PBE0": -6.2, "PBEsol": -3.4, "spread": 2.8}}}}, "structures": {"of": "the O vacancy, at the boundary, relaxed in r²SCAN", "cell_A": [[5.945, 7.2811, 0.0], [-5.945, 7.2811, 0.0], [-1.4863, -0.0024, 31.4488]], "boundary_at_z_A": 15.72, "symbols": "Mg Mg Mg Mg Mg Mg Mg Mg Mg Mg Mg Mg Mg Mg Mg Mg O O O O O O O O O O O O O O O O Mg Mg Mg Mg Mg Mg Mg Mg Mg Mg Mg Mg Mg Mg Mg Mg Mg Mg Mg Mg Mg Mg Mg Mg Mg Mg Mg Mg Mg Mg Mg Mg Mg Mg Mg Mg Mg Mg Mg Mg Mg Mg Mg Mg Mg Mg Mg Mg Mg Mg Mg Mg Mg Mg Mg Mg Mg Mg Mg Mg Mg Mg Mg Mg Mg Mg Mg Mg Mg Mg Mg Mg Mg Mg Mg Mg Mg Mg Mg Mg Mg Mg Mg Mg Mg Mg Mg Mg Mg Mg Mg Mg Mg Mg Mg Mg Mg Mg Mg Mg Mg Mg Mg Mg Mg Mg Mg Mg Mg Mg Mg Mg Mg Mg Mg Mg Mg Mg Mg Mg Mg Mg Mg Mg O O O O O O O O O O O O O O O O O O O O O O O O O O O O O O O O O O O O O O O O O O O O O O O O O O O O O O O O O O O O O O O O O O O O O O O O O O O O O O O O O O O O O O O O O O O O O O O O O O O O O O O O O O O O O O O O O O O O O O O O O O O", "lowest_form_A": [[-2.23, 11.13, 0.5], [-0.74, 7.49, 2.04], [-2.23, 12.09, 3.02], [-2.23, 8.44, 30.97], [0.74, 3.85, 0.5], [2.23, 0.21, 2.04], [0.74, 4.81, 3.02], [0.74, 1.16, 30.97], [0.74, 11.13, 0.5], [2.23, 7.49, 2.04], [0.74, 12.09, 3.02], [0.74, 8.44, 30.97], [3.72, 11.13, 0.5], [5.2, 7.49, 2.04], [3.72, 12.09, 3.02], [3.72, 8.44, 30.97], [-2.23, 7.43, 0.54], [-0.74, 11.07, 2.0], [-2.23, 8.5, 3.02], [-2.23, 12.14, 30.96], [0.74, 0.15, 0.54], [2.23, 3.79, 2.0], [0.74, 1.22, 3.02], [0.74, 4.86, 30.96], [0.74, 7.43, 0.54], [2.23, 11.07, 2.0], [0.74, 8.5, 3.02], [0.74, 12.14, 30.96], [3.72, 7.43, 0.54], [5.2, 11.07, 2.0], [3.72, 8.5, 3.02], [3.72, 12.14, 30.96], [-0.74, 9.72, 3.66], [-2.23, 7.32, 4.62], [-0.74, 12.13, 5.5], [-2.23, 9.7, 6.32], [-0.74, 7.3, 7.19], [-2.23, 12.14, 8.05], [-0.74, 9.72, 8.9], [-2.23, 14.57, 9.76], [-0.74, 12.16, 10.63], [-2.23, 9.72, 11.46], [-0.74, 14.55, 12.34], [-2.23, 12.19, 13.2], [-0.71, 9.74, 13.94], [-2.23, 14.33, 14.94], [-3.76, 10.71, 16.52], [-2.23, 13.35, 17.45], [-3.72, 8.47, 18.11], [-2.23, 10.88, 19.08], [-3.72, 13.34, 19.95], [-2.23, 8.49, 20.77], [-3.72, 10.9, 21.65], [-2.23, 13.34, 22.5], [-3.72, 8.49, 23.36], [-2.23, 10.91, 24.22], [-3.72, 13.34, 25.08], [-2.23, 8.49, 25.93], [-3.72, 10.93, 26.79], [-2.23, 13.34, 27.66], [-3.72, 8.48, 28.48], [-2.23, 10.96, 29.36], [-3.72, 13.36, 30.32], [2.23, 2.44, 3.66], [0.74, 0.04, 4.62], [2.23, 4.85, 5.5], [0.74, 2.42, 6.32], [2.23, 0.02, 7.19], [0.74, 4.86, 8.05], [2.23, 2.44, 8.9], [0.74, 7.28, 9.76], [2.22, 4.88, 10.63], [0.74, 2.44, 11.45], [2.22, 7.27, 12.34], [0.74, 4.85, 13.31], [2.19, 2.46, 13.94], [0.74, 7.08, 14.94], [-0.75, 3.42, 16.49], [0.74, 6.1, 17.46], [-0.75, 1.18, 18.11], [0.74, 3.59, 19.08], [-0.74, 6.06, 19.96], [0.74, 1.21, 20.77], [-0.74, 3.62, 21.65], [0.74, 6.06, 22.51], [-0.74, 1.21, 23.36], [0.74, 3.63, 24.22], [-0.74, 6.06, 25.08], [0.74, 1.2, 25.93], [-0.74, 3.64, 26.79], [0.74, 6.05, 27.66], [-0.74, 1.2, 28.48], [0.74, 3.68, 29.36], [-0.74, 6.08, 30.32], [2.23, 9.72, 3.66], [0.74, 7.32, 4.62], [2.23, 12.13, 5.5], [0.74, 9.7, 6.32], [2.23, 7.3, 7.19], [0.74, 12.14, 8.05], [2.23, 9.72, 8.9], [0.74, 14.56, 9.76], [2.23, 12.16, 10.64], [0.75, 9.73, 11.45], [2.23, 14.53, 12.34], [0.74, 12.14, 13.31], [2.24, 9.76, 13.96], [0.74, 14.36, 14.94], [-0.7, 10.71, 16.52], [0.75, 13.38, 17.46], [-0.74, 8.47, 18.11], [0.75, 10.87, 19.08], [-0.74, 13.34, 19.95], [0.74, 8.49, 20.77], [-0.74, 10.9, 21.65], [0.74, 13.34, 22.51], [-0.74, 8.49, 23.36], [0.74, 10.91, 24.22], [-0.74, 13.34, 25.08], [0.74, 8.49, 25.93], [-0.74, 10.93, 26.79], [0.74, 13.34, 27.66], [-0.74, 8.48, 28.48], [0.74, 10.96, 29.36], [-0.74, 13.36, 30.32], [5.2, 9.72, 3.66], [3.72, 7.32, 4.62], [5.2, 12.13, 5.5], [3.72, 9.7, 6.32], [5.2, 7.3, 7.19], [3.72, 12.14, 8.06], [5.2, 9.72, 8.9], [3.72, 14.56, 9.77], [5.2, 12.16, 10.64], [3.72, 9.73, 11.46], [5.2, 14.53, 12.34], [3.72, 12.14, 13.32], [5.19, 9.76, 13.96], [3.72, 14.39, 14.95], [2.24, 10.7, 16.49], [3.72, 13.38, 17.46], [2.23, 8.46, 18.11], [3.72, 10.87, 19.07], [2.23, 13.35, 19.96], [3.72, 8.49, 20.77], [2.23, 10.9, 21.65], [3.72, 13.34, 22.51], [2.23, 8.49, 23.36], [3.72, 10.91, 24.22], [2.23, 13.34, 25.08], [3.72, 8.49, 25.93], [2.23, 10.93, 26.79], [3.72, 13.34, 27.66], [2.23, 8.48, 28.48], [3.72, 10.96, 29.36], [2.23, 13.36, 30.32], [-0.74, 13.37, 3.65], [-2.23, 10.94, 4.64], [-0.74, 8.5, 5.51], [-2.23, 13.35, 6.31], [-0.74, 10.93, 7.2], [-2.23, 8.5, 8.07], [-0.74, 13.36, 8.89], [-2.23, 10.93, 9.77], [-0.74, 8.51, 10.65], [-2.23, 13.36, 11.44], [-0.74, 10.92, 12.33], [-2.23, 8.5, 13.29], [-0.74, 13.36, 13.93], [-3.72, 14.4, 16.44], [-2.23, 9.71, 17.45], [-3.73, 12.11, 18.13], [-2.23, 14.52, 19.07], [-3.72, 9.7, 19.96], [-2.23, 12.13, 20.77], [-3.72, 14.55, 21.65], [-2.23, 9.7, 22.52], [-3.72, 12.13, 23.35], [-2.23, 7.27, 24.22], [-3.72, 9.7, 25.09], [-2.23, 12.13, 25.92], [-3.72, 7.28, 26.79], [-2.23, 9.7, 27.68], [-3.72, 12.13, 28.47], [-2.23, 7.3, 29.35], [-3.72, 9.72, 30.34], [2.23, 6.09, 3.65], [0.74, 3.66, 4.64], [2.23, 1.22, 5.51], [0.74, 6.07, 6.31], [2.23, 3.65, 7.2], [0.74, 1.22, 8.07], [2.23, 6.08, 8.89], [0.74, 3.65, 9.76], [2.23, 1.23, 10.65], [0.74, 6.08, 11.44], [2.23, 3.64, 12.33], [0.73, 1.2, 13.31], [2.23, 6.08, 13.93], [0.73, 3.5, 14.98], [-0.74, 7.12, 16.45], [0.73, 2.41, 17.47], [-0.75, 4.82, 18.1], [0.74, 7.25, 19.08], [-0.75, 2.42, 19.96], [0.74, 4.84, 20.77], [-0.74, 7.27, 21.65], [0.74, 2.42, 22.52], [-0.74, 4.85, 23.35], [0.74, -0.01, 24.22], [-0.74, 2.42, 25.09], [0.74, 4.85, 25.92], [-0.74, -0.0, 26.79], [0.74, 2.42, 27.68], [-0.74, 4.85, 28.47], [0.74, 0.02, 29.35], [-0.74, 2.44, 30.34], [2.23, 13.37, 3.65], [0.74, 10.94, 4.64], [2.23, 8.5, 5.51], [0.74, 13.35, 6.31], [2.23, 10.93, 7.2], [0.74, 8.5, 8.07], [2.23, 13.36, 8.89], [0.74, 10.93, 9.76], [2.23, 8.51, 10.65], [0.74, 13.36, 11.44], [2.23, 10.92, 12.33], [0.75, 8.48, 13.31], [2.23, 13.36, 13.95], [0.75, 10.78, 14.98], [-0.74, 14.4, 16.44], [0.75, 9.69, 17.47], [-0.73, 12.11, 18.13], [0.74, 14.53, 19.08], [-0.74, 9.7, 19.96], [0.75, 12.13, 20.77], [-0.74, 14.55, 21.65], [0.74, 9.7, 22.52], [-0.74, 12.13, 23.35], [0.74, 7.27, 24.22], [-0.74, 9.7, 25.09], [0.74, 12.13, 25.92], [-0.74, 7.28, 26.79], [0.74, 9.7, 27.68], [-0.74, 12.13, 28.47], [0.74, 7.3, 29.35], [-0.74, 9.72, 30.34], [5.2, 13.37, 3.65], [3.72, 10.94, 4.64], [5.2, 8.5, 5.51], [3.72, 13.35, 6.31], [5.2, 10.93, 7.2], [3.72, 8.5, 8.07], [5.2, 13.36, 8.89], [3.72, 10.93, 9.77], [5.2, 8.51, 10.65], [3.72, 13.36, 11.45], [5.2, 10.91, 12.33], [3.72, 8.48, 13.31], [5.2, 13.36, 13.95], [3.72, 10.78, 14.98], [2.23, 14.4, 16.45], [3.72, 9.69, 17.46], [2.23, 12.1, 18.1], [3.72, 14.54, 19.08], [2.23, 9.7, 19.96], [3.72, 12.13, 20.76], [2.23, 14.55, 21.65], [3.72, 9.7, 22.52], [2.23, 12.13, 23.35], [3.72, 7.27, 24.22], [2.23, 9.7, 25.09], [3.72, 12.13, 25.92], [2.23, 7.28, 26.79], [3.72, 9.7, 27.68], [2.23, 12.13, 28.47], [3.72, 7.3, 29.35], [2.23, 9.72, 30.34]], "top_of_the_easiest_route_A": [[-2.23, 11.13, 0.5], [-0.74, 7.49, 2.04], [-2.23, 12.09, 3.02], [-2.23, 8.44, 30.97], [0.74, 3.85, 0.5], [2.23, 0.21, 2.04], [0.74, 4.81, 3.02], [0.74, 1.16, 30.97], [0.74, 11.13, 0.5], [2.23, 7.49, 2.04], [0.74, 12.09, 3.02], [0.74, 8.44, 30.97], [3.72, 11.13, 0.5], [5.2, 7.49, 2.04], [3.72, 12.09, 3.02], [3.72, 8.44, 30.97], [-2.23, 7.43, 0.54], [-0.74, 11.07, 2.0], [-2.23, 8.5, 3.02], [-2.23, 12.14, 30.96], [0.74, 0.15, 0.54], [2.23, 3.79, 2.0], [0.74, 1.22, 3.02], [0.74, 4.86, 30.96], [0.74, 7.43, 0.54], [2.23, 11.07, 2.0], [0.74, 8.5, 3.02], [0.74, 12.14, 30.96], [3.72, 7.43, 0.54], [5.2, 11.07, 2.0], [3.72, 8.5, 3.02], [3.72, 12.14, 30.96], [-0.74, 9.72, 3.66], [-2.22, 7.32, 4.62], [-0.73, 12.12, 5.51], [-2.21, 9.69, 6.32], [-0.72, 7.28, 7.19], [-2.21, 12.12, 8.07], [-0.72, 9.7, 8.9], [-2.2, 14.55, 9.76], [-0.7, 12.13, 10.66], [-2.19, 9.68, 11.47], [-0.69, 14.5, 12.35], [-2.06, 12.04, 13.37], [-0.67, 9.64, 13.93], [-2.12, 14.23, 15.03], [-3.77, 10.88, 16.44], [-2.32, 13.31, 17.35], [-3.77, 8.53, 18.06], [-2.28, 10.92, 19.07], [-3.76, 13.37, 19.93], [-2.28, 8.52, 20.76], [-3.76, 10.93, 21.64], [-2.27, 13.36, 22.49], [-3.75, 8.51, 23.35], [-2.26, 10.93, 24.21], [-3.74, 13.36, 25.07], [-2.25, 8.5, 25.92], [-3.74, 10.94, 26.78], [-2.24, 13.34, 27.65], [-3.73, 8.49, 28.47], [-2.24, 10.96, 29.36], [-3.72, 13.36, 30.31], [2.23, 2.44, 3.66], [0.75, 0.04, 4.62], [2.24, 4.84, 5.51], [0.76, 2.41, 6.32], [2.25, 0.0, 7.2], [0.77, 4.84, 8.07], [2.25, 2.42, 8.91], [0.77, 7.26, 9.76], [2.26, 4.84, 10.69], [0.77, 2.4, 11.48], [2.26, 7.32, 12.25], [0.68, 4.72, 13.36], [2.24, 2.39, 13.97], [0.55, 7.31, 15.12], [-0.78, 3.43, 16.49], [0.68, 6.13, 17.48], [-0.79, 1.2, 18.09], [0.69, 3.62, 19.07], [-0.79, 6.09, 19.96], [0.7, 1.24, 20.76], [-0.78, 3.64, 21.64], [0.71, 6.08, 22.5], [-0.78, 1.22, 23.34], [0.71, 3.65, 24.21], [-0.77, 6.08, 25.07], [0.72, 1.22, 25.92], [-0.76, 3.66, 26.78], [0.73, 6.06, 27.65], [-0.76, 1.21, 28.47], [0.73, 3.68, 29.36], [-0.75, 6.08, 30.31], [2.23, 9.72, 3.66], [0.75, 7.32, 4.62], [2.24, 12.13, 5.5], [0.76, 9.7, 6.32], [2.25, 7.28, 7.19], [0.77, 12.13, 8.06], [2.26, 9.71, 8.89], [0.78, 14.54, 9.77], [2.27, 12.13, 10.64], [0.78, 9.72, 11.44], [2.27, 14.5, 12.32], [0.83, 12.1, 13.33], [2.28, 9.71, 13.99], [0.78, 14.35, 14.96], [-0.77, 10.7, 16.46], [0.69, 13.4, 17.47], [-0.81, 8.52, 18.12], [0.69, 10.9, 19.07], [-0.8, 13.37, 19.92], [0.7, 8.52, 20.76], [-0.78, 10.93, 21.64], [0.7, 13.36, 22.49], [-0.78, 8.51, 23.35], [0.71, 10.93, 24.21], [-0.77, 13.36, 25.07], [0.72, 8.5, 25.92], [-0.76, 10.94, 26.78], [0.73, 13.34, 27.65], [-0.76, 8.49, 28.47], [0.73, 10.96, 29.36], [-0.75, 13.36, 30.31], [5.2, 9.72, 3.66], [3.72, 7.32, 4.62], [5.22, 12.13, 5.51], [3.73, 9.7, 6.32], [5.22, 7.28, 7.2], [3.74, 12.13, 8.06], [5.23, 9.7, 8.9], [3.75, 14.54, 9.77], [5.23, 12.12, 10.65], [3.75, 9.73, 11.44], [5.23, 14.49, 12.35], [3.75, 12.13, 13.38], [5.2, 9.67, 13.98], [3.68, 14.49, 15.0], [2.19, 10.72, 16.49], [3.65, 13.39, 17.49], [2.18, 8.49, 18.09], [3.67, 10.89, 19.07], [2.18, 13.38, 19.95], [3.67, 8.51, 20.75], [2.19, 10.92, 21.64], [3.68, 13.36, 22.5], [2.2, 8.51, 23.35], [3.68, 10.93, 24.21], [2.2, 13.36, 25.07], [3.69, 8.5, 25.92], [2.21, 10.94, 26.78], [3.7, 13.34, 27.65], [2.22, 8.49, 28.47], [3.71, 10.96, 29.36], [2.23, 13.36, 30.31], [-0.74, 13.37, 3.66], [-2.22, 10.94, 4.64], [-0.73, 8.49, 5.52], [-2.22, 13.34, 6.32], [-0.73, 10.92, 7.21], [-2.2, 8.49, 8.07], [-0.73, 13.34, 8.91], [-2.2, 10.91, 9.8], [-0.68, 8.48, 10.64], [-2.23, 13.33, 11.54], [-0.69, 10.87, 12.34], [-2.2, 8.44, 13.13], [-0.62, 13.34, 13.92], [-3.83, 14.53, 16.35], [-2.3, 9.8, 17.43], [-3.8, 12.17, 18.15], [-2.28, 14.54, 19.02], [-3.76, 9.73, 19.96], [-2.27, 12.15, 20.76], [-3.75, 14.57, 21.64], [-2.27, 9.72, 22.51], [-3.75, 12.15, 23.35], [-2.26, 7.29, 24.22], [-3.74, 9.72, 25.08], [-2.25, 12.14, 25.92], [-3.74, 7.29, 26.78], [-2.24, 9.71, 27.68], [-3.73, 12.14, 28.47], [-2.24, 7.3, 29.35], [-3.72, 9.73, 30.34], [2.23, 6.08, 3.66], [0.75, 3.66, 4.64], [2.24, 1.21, 5.52], [0.76, 6.06, 6.32], [2.25, 3.64, 7.21], [0.76, 1.21, 8.07], [2.26, 6.06, 8.93], [0.77, 3.63, 9.8], [2.25, 1.21, 10.63], [0.82, 6.05, 11.54], [2.26, 3.66, 12.42], [0.76, 1.18, 13.27], [3.16, 5.02, 15.24], [0.71, 3.44, 14.94], [-0.83, 7.11, 16.52], [0.69, 2.47, 17.45], [-0.8, 4.84, 18.11], [0.69, 7.29, 19.08], [-0.79, 2.44, 19.96], [0.69, 4.87, 20.77], [-0.78, 7.29, 21.65], [0.7, 2.44, 22.51], [-0.78, 4.86, 23.35], [0.71, 0.01, 24.21], [-0.77, 2.43, 25.08], [0.72, 4.86, 25.92], [-0.76, 0.01, 26.78], [0.73, 2.43, 27.68], [-0.76, 4.86, 28.47], [0.73, 0.02, 29.35], [-0.75, 2.44, 30.34], [2.23, 13.37, 3.66], [0.75, 10.94, 4.64], [2.24, 8.49, 5.52], [0.76, 13.34, 6.32], [2.25, 10.92, 7.2], [0.77, 8.48, 8.07], [2.26, 13.34, 8.89], [0.78, 10.91, 9.76], [2.27, 8.5, 10.63], [0.79, 13.33, 11.43], [2.27, 10.87, 12.34], [0.84, 8.39, 13.32], [2.3, 13.37, 13.96], [0.8, 10.77, 14.94], [-0.74, 14.45, 16.43], [0.69, 9.72, 17.46], [-0.78, 12.13, 18.1], [0.7, 14.56, 19.08], [-0.79, 9.72, 19.95], [0.7, 12.15, 20.76], [-0.79, 14.57, 21.63], [0.71, 9.72, 22.51], [-0.78, 12.15, 23.35], [0.71, 7.29, 24.21], [-0.77, 9.72, 25.08], [0.72, 12.14, 25.92], [-0.76, 7.29, 26.78], [0.73, 9.71, 27.68], [-0.76, 12.14, 28.47], [0.73, 7.3, 29.35], [-0.75, 9.73, 30.34], [5.21, 13.37, 3.66], [3.73, 10.94, 4.64], [5.21, 8.49, 5.52], [3.74, 13.34, 6.32], [5.22, 10.92, 7.2], [3.74, 8.48, 8.07], [5.24, 13.34, 8.91], [3.75, 10.91, 9.76], [5.21, 8.48, 10.66], [3.77, 13.31, 11.45], [5.21, 10.87, 12.35], [3.7, 8.35, 13.36], [5.3, 13.37, 14.0], [3.74, 10.74, 14.95], [2.18, 14.39, 16.46], [3.67, 9.72, 17.46], [2.18, 12.12, 18.1], [3.66, 14.57, 19.08], [2.18, 9.72, 19.95], [3.67, 12.15, 20.76], [2.19, 14.57, 21.65], [3.68, 9.72, 22.51], [2.19, 12.15, 23.35], [3.69, 7.29, 24.21], [2.2, 9.72, 25.08], [3.69, 12.14, 25.92], [2.21, 7.29, 26.78], [3.7, 9.71, 27.68], [2.22, 12.14, 28.47], [3.71, 7.3, 29.35], [2.22, 9.73, 30.34]]}, "notes_on_the_results": {"doubts": ["For the O vacancy, in the perfect crystal: the final single point at its highest point in any direction is magnetic, which lowers it by 0.16 eV in r²SCAN, and it wasn't relaxed in that state."]}, "run_times": ["search for forms and paths on the learned potential PET-MAD (279 atoms): 2,518 s on 16 vCPUs (Intel Xeon).", "r²SCAN relaxations of forms, paths and saddles in the DFT code, 8 runs (279 atoms): 34 to 247 s each on one H100.", "search for forms and paths on the learned potential PET-MAD, 7 runs (127 to 279 atoms): 3 to 320 s each on 8 vCPUs (AMD EPYC, Intel Xeon).", "force constants on the learned potential PET-MAD, from which DFT's optimiser starts, 3 runs (279 atoms): 168 to 250 s each on 8 vCPUs (AMD EPYC, Intel Xeon).", "r²SCAN single point, with a search for lower electronic states, in the DFT code, 10 runs (279 atoms): 15 to 29 s each on one H100.", "HSE06 stresses of the perfect crystal, for its lattice, in the DFT code (2 atoms): 10 s on 16 vCPUs (Intel Xeon).", "HSE06 single point, with a search for lower electronic states, in the DFT code, 5 runs (279 to 280 atoms): 45 to 50 s each on one H100.", "r²SCAN electronic permittivity of the perfect crystal (2 atoms): 8 s on 16 vCPUs (Intel Xeon).", "DD-PBE0 stresses of the perfect crystal, for its lattice, in the DFT code (2 atoms): 11 s on 16 vCPUs (AMD EPYC).", "DD-PBE0 single point, with a search for lower electronic states, in the DFT code, 5 runs (279 to 280 atoms): 59 to 68 s each on one H100.", "PBEsol stresses of the perfect crystal, for its lattice, in the DFT code (2 atoms): 7 s on 16 vCPUs (Intel Xeon).", "PBEsol single point, with a search for lower electronic states, in the DFT code, 4 runs (279 atoms): 13 to 20 s each on one H100.", "r²SCAN single point, with a search for lower electronic states, in the DFT code (280 atoms): 280 s on 16 vCPUs (AMD EPYC).", "PBEsol single point, with a search for lower electronic states, in the DFT code (280 atoms): 320 s on 16 vCPUs (Intel Xeon 6975P-C).", "r²SCAN band edges of the perfect crystal (2 atoms): 8 s on 16 vCPUs (Intel Xeon).", "HSE06 band edges of the perfect crystal (2 atoms): 7 s on 16 vCPUs (Intel Xeon).", "DD-PBE0 band edges of the perfect crystal (2 atoms): 8 s on 16 vCPUs (AMD EPYC).", "PBEsol band edges of the perfect crystal (2 atoms): 5 s on 16 vCPUs (Intel Xeon).", "r²SCAN relaxations of forms, paths and saddles in the DFT code, 2 runs (127 atoms): 193 to 607 s each on 8 vCPUs (AMD EPYC, Intel Xeon).", "r²SCAN single point, with a search for lower electronic states, in the DFT code, 3 runs (127 to 128 atoms): 202 to 1,209 s each on 8 vCPUs (AMD EPYC, Intel Xeon).", "HSE06 single point, with a search for lower electronic states, in the DFT code, 3 runs (127 to 128 atoms): 18 to 27 s each on one H200.", "DD-PBE0 single point, with a search for lower electronic states, in the DFT code, 3 runs (127 to 128 atoms): 20 to 37 s each on one H200.", "PBEsol single point, with a search for lower electronic states, in the DFT code, 3 runs (127 to 128 atoms): 144 to 320 s each on 8 vCPUs (AMD EPYC, Intel Xeon)."]}